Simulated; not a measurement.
{"formula": "K4Cm2(CO3)3F4", "space_group": "C2", "property": "Bader charges", "method": {"name": "r²SCAN, with Bader's analysis of the density", "program": "our DFT code", "known_error": "In our tests on over 100 crystals, our DFT code's and VASP's mean charges of an element differed by 0.01 e in the median, and by about 0.3 e at most, in perchlorates, where our DFT code's match a calculation with all the electrons."}, "notes": ["A Bader charge is not an oxidation state: in a salt it's usually smaller, and in an alloy it also counts how the atoms share the space.", "Our own script averages the atoms' charges, and gives any maximum of the density on a bond between two like atoms of a non-metal or metalloid to those atoms.", "The values leave out spin–orbit coupling.", "The remaining notes are on the crystal's structure and ground state.", "Nearly all the compounds of Cm from which the hull is built are copies of like elements' compounds, so a missing competing phase is likelier than usual.", "The gap in r²SCAN is typically 20 to 30% too narrow, by our tests.", "With spin–orbit coupling a gap in r²SCAN is usually too narrow, so it needn't be nearer the real one than the gap without.", "r²SCAN can choose the wrong magnetic order, or give one to a crystal that really has none."], "structure": {"cell": {"a": 10.482, "b": 9.08, "c": 7.035, "beta": 102.3}, "sites": [["K", "2a", 0, 0, 0], ["K", "2b", 0, 0.1555, 0.5], ["K", "4c", 0.1841, 0.6871, 0.8843], ["Cm", "4c", 0.1455, 0.4965, 0.3547], ["C", "2a", 0, 0.351, 0], ["C", "4c", 0.155, 0.822, 0.3721], ["O", "2a", 0, 0.4928, 0], ["O", "4c", 0.0703, 0.2817, 0.1447], ["O", "4c", 0.0795, 0.7469, 0.2381], ["O", "4c", 0.1523, 0.9617, 0.3778], ["O", "4c", 0.2373, 0.7503, 0.5045], ["F", "4c", 0.0844, 0.4726, 0.6544], ["F", "4c", 0.1951, 0.0115, 0.82]], "relaxed_in": "r²SCAN", "starting_structure": "a guess, made by putting other elements into another crystal's structure, with its cell estimated from like compounds, by learned potentials and a fit to DFT's volumes"}, "values": {"mean_charges_e": {"K": 0.89, "Cm": 2.25, "C": 2.34, "O": -1.31, "F": -0.82}, "mean_basin_volumes_Å3": {"K": 19.1, "Cm": 16.6, "C": 3.5, "O": 15.3, "F": 16.2}}, "ground_state": {"method": "r²SCAN", "program": "our DFT code", "energy_above_hull_meV_per_atom": 0, "magnetic_order": "antiferromagnetic"}, "run_times": {"this_property": ["Our DFT code, r²SCAN single point with Bader charges (22 atoms, 120 k-points, spin-polarised): 1.8 min on 16 vCPUs (Intel Xeon)."]}}